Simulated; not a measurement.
{"material": "P4/mmm NbIr(101) on Pmc2₁ AlGaN₂(100) [wurtzite (11-20)]", "family": "metals on semiconductors and insulators", "design": {"substrate": "AlGaN2", "film": "NbIr", "fit": 1}, "method": "One abrupt interface between two stoichiometric slabs in vacuum, at 0 K, with the film strained to the substrate. Indices are on the axes of each space group's standard setting. Each crystal was relaxed beforehand in r²SCAN+rVV10 in VASP. The learned potential PET-MAD ranked its faces and endings, and with D3 chose the arrangement, and but for magnetic metals and some other magnets set the film's thinning and inner displacements and each slab's far face, which DFT holds as they are. r²SCAN+rVV10 in our DFT code (PAW, 480 eV, dipole correction) relaxed up to 6 Å on each side of the interface, and the same atoms of each slab alone, for up to three pairs of endings. The values are those of the pair with the highest work of separation less the cost of its two cuts, which is the potential's less what the bare slabs gain in DFT. Band edges are those of the unstrained bulk crystals in HSE06, plus any spin–orbit shift from r²SCAN in VASP, lined up by the atoms' potentials in each slab's middle, and followed to the interface along any field there.", "check_against_measurements": {"summary": "The barriers were compared with published measurements on 249 pairs, whatever face was measured and with a pair's two barriers related by its measured gap, and were 0.45 eV off for electrons and 0.53 for holes (root mean square), with the largest misses on wide gaps. Their differences between two substrates under one metal beat predicting none, though for electrons only narrowly without the gaps of over 5 eV, but those between two metals on one substrate didn't: they were 0.44 eV off against 0.38, though 70% of those measured at 0.2 eV or more had the right sign. The works were compared with those of 62 pairs, mostly from liquid drops on ceramics or glass and then raised by 28% (the median by which the solid metals' calculated surface energies exceed their liquids' measured surface tensions), and were 0.76 J/m² too high on average, most of all on nitrides, SiC and diamond, and their differences were worse than predicting none (1.04 against 0.54 J/m²). The dipole is unchecked. Where two metals' barriers were calculated to differ by 0.65 eV or more, the measured difference was typically a third of that, so a ranking of metals is the calculation's, and may not hold in real contacts. The 25 electron barriers that were calculated at 0.6 eV or less, with 1.5 eV or more for holes, were 0.5 eV too low on average. About a fifth of the library was added after this comparison: most of its magnets, ordered alloys and semimetals, every crystal of over 24 atoms, and those with Pr, Nd or a noble gas. Eleven electron barriers with those metals, seven of them Cr's, were then 0.77 eV off, or 0.43 without Cr on BN, which was 2.2 eV too low. Three more were stopped unfinished.", "properties": {"electron barrier": {"bar": "missed, with an error in a change of substrate of 0.63 eV, against a bar of 0.40 and 1.31 for predicting no change", "least_change_taken_as_resolved": "0.65 eV"}, "hole barrier": {"bar": "missed, with an error in a change of substrate of 0.80 eV, against a bar of 0.40 and 1.71 for predicting no change", "least_change_taken_as_resolved": "0.8 eV"}}, "failed": {"a barrier's change between two metals on one substrate": "an error of 0.44 eV, against a bar of 0.40 and 0.38 for predicting no change", "work of separation": "an error in a change of 1.04 J/m², against a bar of 0.45 and 0.54 for predicting no change"}}, "known_limit": "Against measurements of liquid metals on crystals with a gap, this method's works of separation did worse than predicting no change. They are those of ideal, clean faces, and can be many times the measured ones, above all on diamond, SiC and nitrides.", "warnings": ["Under this face, AlGaN₂'s ordered cell has planes with unlike shares of Ga and Al, where a random alloy's are alike. So its bare levels and the values belong to this ordering and ending, and needn't be the alloy's.", "AlGaN₂ is a small ordered cell, which stands for a crystal whose mixed atoms are usually disordered. Its gap and band edges may differ from a random one's by a few tenths of an eV.", "Nothing tests how far the two crystals would react in time, or whether this interface could be grown. Other faces, endings or oxygen contents can give very different values."], "substrate": {"formula": "AlGaN2", "space_group": "Pmc2_1", "lattice_lengths_A": [3.141, 5.435, 5.088], "face": "(100)", "cells_in_the_ending": 1, "outer_planes_before_relaxing": "Ga₂N₂, Al₂N₂ at 1.6 Å", "on_the_relaxed_bare_face": "each element's outermost atom lies at a depth of 0.0 Å for N, 0.2 Å for Ga and 1.5 Å for Al", "hse06_gap_eV": 4.39, "r2scan_rvv10_gap_without_spin_orbit_coupling_eV": 3.55, "spin_orbit_coupling_included": true, "bare_ionisation_energy_eV": 6.97, "bare_electron_affinity_eV": 2.58}, "film": {"formula": "NbIr", "space_group": "P4/mmm", "lattice_lengths_A": [2.853, 2.853, 3.857], "face": "(101)", "cells_in_the_ending": 1, "outer_planes_before_relaxing": "NbIr, NbIr at 2.3 Å", "on_the_relaxed_bare_face": "each element's outermost atom lies at a depth of 0.0 Å for Nb and 0.3 Å for Ir", "note": "The lattice lengths are the unstrained crystal's, and the bare levels the strained film's.", "bare_work_function_eV": 4.34}, "fit": "4 cells of NbIr(101) on 2 of AlGaN₂(100), with [1-1-1] along [010], in 55.3 Å² and 144 atoms; the film is strained by +4.0% and −2.9% in the plane and −0.2% along its normal", "values": {"electron_barrier_eV": 1.89, "hole_barrier_eV": 2.5, "work_of_separation_J_per_m2": 2.99, "shortest_distance_across_A": 1.99, "interface_dipole_eV": -0.13}, "standard_errors": {}, "definitions": {"electron_barrier_eV": "The substrate's conduction edge less the Fermi level.", "hole_barrier_eV": "The Fermi level less the substrate's valence edge.", "work_of_separation_J_per_m2": "The energy to part the interface into two relaxed slabs, with the film still strained.", "shortest_distance_across_A": "The shortest distance between an atom of the substrate and one of the film.", "interface_dipole_eV": "How far joining raises the film's levels against the substrate's, from where a common vacuum level puts them."}, "search": ["the learned potential PET-MAD, with D3's dispersion, relaxed 32 placings of 2 pairs of endings, and has a work of separation of 3.10 J/m² for this one", "AlGaN₂ ends, before relaxing and in one cell of its face, in Ga₂N₂, Al₂N₂ at 1.6 Å", "NbIr ends, before relaxing and in one cell of its face, in NbIr, NbIr at 2.3 Å", "AlGaN₂'s indices are on its ordered cell's axes, and its (100) is the (11-20) face of its parent wurtzite", "NbIr's (101) is (111) on the fcc-like axes that are often used for it"], "other_endings": ["in the same DFT with AlGaN₂ ending in Al₂N₂, Ga₂N₂ at 1.6 Å, which ranks 0.18 J/m² behind: electron barrier 1.84 eV, hole barrier 2.54 eV, dipole +0.20 eV and work of separation 2.81 J/m², with a bare ionisation energy of 6.69 eV for AlGaN₂ and Nb–N nearest across (its joined cell's furthest atom, of Nb, moved 0.70 Å)"], "bonding": "shortest distance across 1.99 Å (Nb–N, the film's atom first); contacts within 1.17 times their covalent radii and 0.7 Å of both atoms' shortest: Nb–N 5.4 per nm² at 1.99–2.65 Å, Ir–N 3.6 per nm² at 2.17–2.25 Å, Ir–Ga 9.0 per nm² at 2.48–2.91 Å, Nb–Ga 3.6 per nm² at 2.67–2.91 Å", "structure": {"cell_A": [[0.0, 5.435, 0.0], [-10.175, 0.0, 0.0], [0.0, 0.0, 44.8]], "symbols": "Al Al N N Ga Ga N N Al Al N N Ga Ga N N Al Al N N Ga Ga N N Al Al N N Ga Ga N N Al Al N N Ga Ga N N Al Al N N Ga Ga N N Al Al N N Ga Ga N N Al Al N N Ga Ga N N Al Al N N Ga Ga N N Al Al N N Ga Ga N N Al Al N N Ga Ga N N Al Al N N Ga Ga N N Nb Ir Nb Ir Nb Ir Nb Ir Nb Ir Nb Ir Nb Ir Nb Ir Nb Ir Nb Ir Nb Ir Nb Ir Nb Ir Nb Ir Nb Ir Nb Ir Nb Ir Nb Ir Nb Ir Nb Ir Nb Ir Nb Ir Nb Ir Nb Ir", "substrate_atoms": 96, "positions_from_the_learned_potential_A": [[-2.64, 3.44, 7.15], [-0.09, 1.99, 7.14], [-4.4, 3.59, 6.93], [-1.85, 1.84, 6.93], [-10.17, 4.53, 8.45], [-2.53, 0.9, 8.45], [-1.95, 4.5, 8.5], [-4.49, 0.94, 8.5], [-2.54, 3.61, 10.09], [-10.17, 1.82, 10.09], [-4.44, 3.59, 10.06], [-1.89, 1.84, 10.06], [-10.17, 4.52, 11.64], [-2.54, 0.91, 11.64], [-1.96, 4.49, 11.64], [-4.5, 0.94, 11.64], [-2.54, 3.62, 13.21], [-0.0, 1.82, 13.21], [-4.43, 3.58, 13.21], [-1.89, 1.85, 13.21], [-0.0, 4.52, 14.78], [-2.55, 0.92, 14.78], [-1.96, 4.49, 14.78], [-4.51, 0.94, 14.78], [-2.54, 3.62, 16.35], [-0.0, 1.82, 16.35], [-4.43, 3.58, 16.35], [-1.89, 1.85, 16.35], [-0.0, 4.52, 17.92], [-2.55, 0.92, 17.92], [-1.96, 4.49, 17.92], [-4.51, 0.94, 17.92], [-2.55, 3.61, 19.47], [-10.17, 1.83, 19.5], [-4.44, 3.57, 19.49], [-1.88, 1.85, 19.49], [-0.01, 4.55, 21.05], [-2.55, 0.9, 21.02], [-1.96, 4.49, 21.05], [-4.51, 0.91, 21.03], [-2.55, 3.6, 22.6], [-0.01, 1.88, 22.68], [-4.43, 3.48, 22.58], [-1.89, 1.86, 22.6], [-0.01, 4.65, 24.13], [-2.58, 0.91, 24.1], [-1.93, 4.55, 24.06], [-4.54, 0.75, 24.06], [-7.73, 3.44, 7.15], [-5.18, 1.99, 7.14], [-9.49, 3.59, 6.93], [-6.94, 1.84, 6.93], [-5.08, 4.53, 8.45], [-7.62, 0.9, 8.45], [-7.04, 4.5, 8.5], [-9.58, 0.94, 8.5], [-7.63, 3.61, 10.09], [-5.09, 1.82, 10.09], [-9.53, 3.59, 10.06], [-6.98, 1.84, 10.06], [-5.08, 4.52, 11.64], [-7.63, 0.91, 11.64], [-7.04, 4.49, 11.64], [-9.59, 0.94, 11.64], [-7.63, 3.62, 13.21], [-5.09, 1.82, 13.21], [-9.52, 3.58, 13.21], [-6.98, 1.85, 13.21], [-5.09, 4.52, 14.78], [-7.63, 0.92, 14.78], [-7.05, 4.49, 14.78], [-9.6, 0.94, 14.78], [-7.63, 3.62, 16.35], [-5.09, 1.82, 16.35], [-9.52, 3.58, 16.35], [-6.98, 1.85, 16.35], [-5.09, 4.52, 17.92], [-7.63, 0.92, 17.92], [-7.05, 4.49, 17.92], [-9.6, 0.94, 17.92], [-7.64, 3.62, 19.48], [-5.1, 1.81, 19.47], [-9.53, 3.6, 19.51], [-6.99, 1.86, 19.5], [-5.09, 4.5, 21.03], [-7.65, 0.92, 21.06], [-7.05, 4.51, 21.04], [-9.6, 0.98, 21.11], [-7.63, 3.66, 22.6], [-5.12, 1.74, 22.57], [-9.51, 3.64, 22.65], [-6.99, 1.9, 22.62], [-5.02, 4.26, 24.19], [-7.59, 1.1, 24.26], [-7.04, 4.57, 24.11], [-9.59, 1.13, 24.32], [-4.32, 0.59, 37.87], [-4.27, 3.32, 37.71], [-5.56, 2.73, 35.46], [-3.11, 1.36, 35.65], [-6.57, 4.09, 33.23], [-4.02, 2.73, 33.23], [-4.92, 1.46, 30.94], [-4.92, 4.17, 30.94], [-5.92, 2.89, 28.78], [-3.4, 1.66, 28.67], [-4.51, 0.82, 26.05], [-4.5, 3.35, 26.53], [-1.77, 1.95, 37.87], [-1.72, 4.68, 37.71], [-3.02, 4.08, 35.46], [-0.56, 2.72, 35.65], [-4.02, 0.01, 33.23], [-1.48, 4.09, 33.23], [-2.38, 2.82, 30.94], [-2.38, 0.1, 30.94], [-3.24, 4.45, 28.56], [-0.79, 2.92, 28.67], [-1.89, 1.75, 26.57], [-1.77, 4.24, 26.2], [-9.41, 3.31, 37.87], [-9.36, 0.61, 37.71], [-0.48, 0.01, 35.46], [-8.2, 4.08, 35.65], [-1.48, 1.37, 33.23], [-9.11, 0.01, 33.23], [-10.01, 4.17, 30.94], [-10.01, 1.46, 30.94], [-0.78, 0.16, 28.62], [-8.4, 4.13, 28.51], [-9.54, 2.82, 26.31], [-9.43, 0.19, 26.35], [-6.86, 4.67, 37.87], [-6.81, 1.96, 37.71], [-8.11, 1.37, 35.46], [-5.65, 0.01, 35.65], [-9.11, 2.73, 33.23], [-6.57, 1.37, 33.23], [-7.47, 0.1, 30.94], [-7.47, 2.82, 30.94], [-8.54, 1.37, 28.72], [-5.82, 0.1, 28.51], [-7.02, 4.4, 26.07], [-7.0, 1.8, 26.57]], "relaxed_positions_A": [[-2.64, 3.44, 7.15], [-0.09, 1.99, 7.14], [-4.4, 3.59, 6.93], [-1.85, 1.84, 6.93], [-10.17, 4.53, 8.45], [-2.53, 0.9, 8.45], [-1.95, 4.5, 8.5], [-4.49, 0.94, 8.5], [-2.54, 3.61, 10.09], [-10.17, 1.82, 10.09], [-4.44, 3.59, 10.06], [-1.89, 1.84, 10.06], [-10.17, 4.52, 11.64], [-2.54, 0.91, 11.64], [-1.96, 4.49, 11.64], [-4.5, 0.94, 11.64], [-2.54, 3.62, 13.21], [-0.0, 1.82, 13.21], [-4.43, 3.58, 13.21], [-1.89, 1.85, 13.21], [-0.0, 4.52, 14.78], [-2.55, 0.92, 14.78], [-1.96, 4.49, 14.78], [-4.51, 0.94, 14.78], [-2.54, 3.62, 16.35], [-0.0, 1.82, 16.35], [-4.43, 3.58, 16.35], [-1.89, 1.85, 16.35], [-0.0, 4.52, 17.92], [-2.55, 0.92, 17.92], [-1.96, 4.49, 17.92], [-4.51, 0.94, 17.92], [-2.55, 3.61, 19.48], [-10.17, 1.83, 19.51], [-4.44, 3.57, 19.48], [-1.89, 1.85, 19.48], [-0.01, 4.55, 21.06], [-2.55, 0.9, 21.05], [-1.96, 4.49, 21.04], [-4.5, 0.91, 21.03], [-2.54, 3.6, 22.61], [-0.0, 1.88, 22.7], [-4.42, 3.49, 22.59], [-1.88, 1.86, 22.6], [-0.0, 4.65, 24.15], [-2.56, 0.91, 24.13], [-1.9, 4.56, 24.04], [-4.52, 0.76, 24.06], [-7.73, 3.44, 7.15], [-5.18, 1.99, 7.14], [-9.49, 3.59, 6.93], [-6.94, 1.84, 6.93], [-5.08, 4.53, 8.45], [-7.62, 0.9, 8.45], [-7.04, 4.5, 8.5], [-9.58, 0.94, 8.5], [-7.63, 3.61, 10.09], [-5.09, 1.82, 10.09], [-9.53, 3.59, 10.06], [-6.98, 1.84, 10.06], [-5.08, 4.52, 11.64], [-7.63, 0.91, 11.64], [-7.04, 4.49, 11.64], [-9.59, 0.94, 11.64], [-7.63, 3.62, 13.21], [-5.09, 1.82, 13.21], [-9.52, 3.58, 13.21], [-6.98, 1.85, 13.21], [-5.09, 4.52, 14.78], [-7.63, 0.92, 14.78], [-7.05, 4.49, 14.78], [-9.6, 0.94, 14.78], [-7.63, 3.62, 16.35], [-5.09, 1.82, 16.35], [-9.52, 3.58, 16.35], [-6.98, 1.85, 16.35], [-5.09, 4.52, 17.92], [-7.63, 0.92, 17.92], [-7.05, 4.49, 17.92], [-9.6, 0.94, 17.92], [-7.63, 3.62, 19.49], [-5.1, 1.81, 19.48], [-9.52, 3.6, 19.5], [-6.99, 1.85, 19.49], [-5.09, 4.5, 21.06], [-7.64, 0.93, 21.08], [-7.05, 4.51, 21.04], [-9.6, 0.98, 21.11], [-7.62, 3.66, 22.62], [-5.1, 1.74, 22.6], [-9.5, 3.64, 22.64], [-6.97, 1.9, 22.62], [-5.0, 4.28, 24.22], [-7.56, 1.12, 24.28], [-7.01, 4.58, 24.11], [-9.56, 1.14, 24.32], [-4.31, 0.59, 37.88], [-4.26, 3.33, 37.71], [-5.56, 2.73, 35.47], [-3.1, 1.37, 35.66], [-6.56, 4.09, 33.24], [-4.01, 2.74, 33.24], [-4.91, 1.46, 30.95], [-4.91, 4.18, 30.95], [-5.89, 2.86, 28.81], [-3.36, 1.62, 28.69], [-4.52, 0.87, 26.08], [-4.51, 3.4, 26.55], [-1.77, 1.95, 37.88], [-1.71, 4.69, 37.71], [-3.01, 4.09, 35.47], [-0.55, 2.73, 35.66], [-4.01, 0.02, 33.24], [-1.47, 4.09, 33.24], [-2.37, 2.82, 30.95], [-2.37, 0.1, 30.95], [-3.19, 4.4, 28.59], [-0.75, 2.89, 28.7], [-1.9, 1.77, 26.57], [-1.74, 4.25, 26.18], [-9.4, 3.31, 37.88], [-9.35, 0.61, 37.71], [-0.47, 0.01, 35.47], [-8.19, 4.09, 35.66], [-1.47, 1.38, 33.24], [-9.1, 0.02, 33.24], [-10.0, 4.18, 30.95], [-10.0, 1.46, 30.95], [-0.76, 0.13, 28.62], [-8.35, 4.07, 28.51], [-9.58, 2.84, 26.35], [-9.38, 0.19, 26.36], [-6.85, 4.67, 37.88], [-6.8, 1.97, 37.71], [-8.1, 1.37, 35.47], [-5.64, 0.01, 35.66], [-9.1, 2.74, 33.24], [-6.56, 1.38, 33.24], [-7.46, 0.1, 30.95], [-7.46, 2.82, 30.95], [-8.52, 1.31, 28.75], [-5.79, 0.08, 28.52], [-7.02, 4.43, 26.09], [-7.01, 1.83, 26.6]], "largest_force_eV_per_A": 0.041}, "run_times": ["structure search with the learned potential PET-MAD and D3 (144 atoms): 561 s on 16 vCPUs (AMD EPYC).", "r²SCAN+rVV10 potentials and edges of a bulk crystal in our DFT code (8 atoms): 5 s on 16 vCPUs (AMD EPYC).", "HSE06 band edges of a bulk crystal in our DFT code (8 atoms): 7 s on 16 vCPUs (AMD EPYC).", "r²SCAN+rVV10 relaxation of a slab in our DFT code, 5 runs (48 to 144 atoms): 48 to 519 s each on 16 vCPUs (AMD EPYC, Intel Xeon).", "r²SCAN+rVV10 single point of a slab in our DFT code, 5 runs (48 to 144 atoms): 56 to 635 s each on 16 vCPUs (AMD EPYC, Intel Xeon)."]}